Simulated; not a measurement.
{"formula": "FrSr2AtO6", "space_group": "R3", "property": "effective masses", "method": {"name": "r²SCAN without spin–orbit coupling or phonons, as the bare bands' conductivity masses, averaged over each edge's carriers at 300 K", "program": "The DFT code and BoltzTraP2 26.3.1"}, "notes": ["A carrier's mass is the harmonic mean over directions.", "The distance to the next band is the least at one k-point, among the states within 0.1 eV of the edge.", "Coordinates of k are in the reciprocal axes of the conventional cell.", "The remaining notes are on the crystal's structure and ground state.", "Nearly all the compounds of At and Fr from which the hull is built are copies of like elements' compounds, so a missing competing phase is likelier than usual.", "Spin–orbit coupling, left out unless a result names it, is strong in At. In our r²SCAN tests it raised four astatides' formation energies by 0.2 eV per At atom, lowered KAtF₄'s by as much, and narrowed the astatides' gaps by up to 0.9 eV.", "The gap in r²SCAN is typically 20 to 30% too narrow, by our tests."], "caution": "Some of these results are doubtful; see the notes after them.", "structure": {"cell": {"a": 6.247, "c": 17.013}, "sites": [["Fr", "3a", 0, 0, 0], ["Sr", "3a", 0, 0, 0.216], ["Sr", "3a", 0, 0, 0.7417], ["At", "3a", 0, 0, 0.5431], ["O", "9b", 0.032, 0.287, 0.4803], ["O", "9b", 0.1322, 0.7452, 0.284]], "relaxed_in": "r²SCAN", "starting_structure": "a guess, made by putting other elements into another crystal's structure, with its cell estimated from like compounds, by learned potentials and a fit to DFT's volumes"}, "values": {"electron_mass_mₑ": 0.97, "electron_masses_by_direction_mₑ": {"in the ab plane": 0.95, "along c": 1.0}, "electron_density_of_states_mass_mₑ": 0.88, "effective_density_of_conduction_states_at_300_K_per_cm3": 2.1e+19, "conduction_bottom_at": "Γ", "distance_to_the_next_conduction_band_eV": 3.82, "hole_mass_mₑ": 15, "hole_masses_by_direction_mₑ": {"in the ab plane": 13, "along c": 22}, "hole_density_of_states_mass_mₑ": 14, "effective_density_of_valence_states_at_300_K_per_cm3": 1.4e+21, "valence_top_at": "zone-boundary point k = (0, 0, 1.5)", "distance_to_the_next_valence_band_eV": 0.01}, "ground_state": {"method": "r²SCAN", "program": "dft", "energy_above_hull_meV_per_atom": 57, "magnetic_order": "none"}, "notes_on_the_results": {"on_the_method": {"known_error": "We have no test on bands as narrow as its holes', whose masses depend strongly on the functional, and whose real carriers often hop as small polarons, while in our tests the electrons' masses of 12 semiconductors were 8% off HSE06's."}}, "run_times": {"this_property": ["r²SCAN single point with band energies, 2 runs (10 atoms, 4×4×4 k-mesh): 26 s (bands at 38 k-points) and 36 s (bands at 56 k-points) on 4 vCPUs (Intel Xeon).", "r²SCAN single point with band energies, 3 runs (10 atoms, 4×4×4 k-mesh): from 32 s to 45 s (both of those: bands at 320 k-points) on 16 vCPUs (Intel Xeon), summing to 2.0 min.", "BoltzTraP2, band interpolation and Boltzmann transport (10 atoms, 4 bands, 348 irreducible k-points): 6 s on 4 vCPUs (AMD EPYC).", "Together these used 36 vCPU-minutes."]}}